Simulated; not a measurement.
{"formula": "K5BaI6", "space_group": "C2/m", "property": "plasma frequency and Fermi velocity", "method": {"name": "r²SCAN+rVV10", "program": "Our DFT code and BoltzTraP2 26.3.1", "known_error": "In our tests on 28 metals, its plasma frequencies missed the measured ones by 13% in the median and were mostly too high, most of all in the magnets Fe and FeSn, at 1.7 and 2.6 times the measured."}, "notes": ["BoltzTraP2 interpolated the bands from 904 irreducible k-points. The sums over the Fermi surface are at 300 K, without spin–orbit coupling. The plasma frequency is Drude's, unscreened. All electrons are taken to have one mean free path λ, which isn't calculated. Correlations that make electrons heavier are left out."], "values": {"plasma_frequency_eV": 1.84, "rms_fermi_velocity_1e5_m_per_s": 3.59, "resistivity_times_mean_free_path_1e-16_ohm_m2": 54.2, "lowest_plasma_frequency_eV": 1.75, "highest_plasma_frequency_eV": 1.97, "resistivity_times_mean_free_path_along_best_axis_1e-16_ohm_m2": 47.4, "resistivity_times_mean_free_path_along_worst_axis_1e-16_ohm_m2": 59.3}, "structure": {"cell": {"a": 8.577, "b": 14.834, "c": 8.582, "beta": 109.42}, "sites": [["K", "2a", 0, 0, 0], ["K", "4g", 0, 0.333, 0], ["K", "4h", 0, 0.1666, 0.5], ["Ba", "2d", 0, 0.5, 0.5], ["I", "4i", 0.2507, 0, 0.7505], ["I", "8j", 0.2498, 0.3336, 0.7496]], "relaxed_in": "r²SCAN+rVV10", "starting_structure": "a guess, made by putting other elements into another crystal's structure, and relaxing or resizing it with learned potentials"}, "ground_state": {"method": "r²SCAN+rVV10", "program": "our DFT code", "energy_above_hull_meV_per_atom": 58, "magnetic_order": "none"}, "repeats": [{"of": "a sum over the Fermi surface", "report": ["Fermi surface at 300 K, on the structure that our DFT code relaxed, by BoltzTraP2 on VASP's bands in r²SCAN+rVV10 without spin–orbit coupling.", "The plasma frequency is 1.97 eV at 10° from [101], 1.79 at 10° from [10−1] and 1.75 along b, with a root mean square of 1.84. The root-mean-square velocity is 3.60 × 10⁵ m/s. On its own k-mesh and at 300 K, this sum has 0.43 states per eV and atom at the Fermi level.", "With one mean free path for all electrons, the resistivity times that path is 47.3 × 10⁻¹⁶ Ω m² at 11° from [101], 57.7 at 10° from [10−1] and 59.4 along b, with a harmonic mean of 54.3.", "Each run chooses its own uniform k-mesh, which here has 3,375 points, so part of any difference from another run may be the mesh's."], "run_times": {"this_calculation": ["BoltzTraP2, band interpolation and Boltzmann transport, 4 runs (12 atoms, 4 bands): from 2 s (150 irreducible k-points) to 5 s (336 irreducible k-points) on 4 vCPUs, summing to 14 s."]}}], "notes_on_the_results": {"notes": ["The plasma frequency is 1.97 eV at 10° from [101], 1.78 at 10° from [10−1] and 1.75 along b, with a root mean square of 1.84. On their own k-mesh, these sums have 0.43 states per eV and atom at the Fermi level.", "The resistivity times λ is 47.4 × 10⁻¹⁶ Ω m² at 11° from [101], 57.7 at 11° from [10−1] and 59.3 along b, with a harmonic mean of 54.2.", "The remaining notes are on the crystal's structure and ground state.", "The ground state's Fermi level lies about 0.4 eV above a gap of about 4.6 eV, with 1 electron between them for every 12 atoms."]}, "run_times": {"this_property": ["Our DFT code, r²SCAN+rVV10 single point with band energies, 7 runs (12 atoms, 100 k-points): from 12 s (bands at 52 k-points) to 65 s (bands at 904 k-points) on 16 vCPUs (Intel Xeon), summing to 4.7 min.", "BoltzTraP2, band interpolation and Boltzmann transport, 4 runs (12 atoms, 4 bands): from 3 s (52 irreducible k-points) to 4 s (904 irreducible k-points) on 4 vCPUs (Intel Xeon), summing to 14 s.", "Together these used 76 vCPU-minutes."]}}